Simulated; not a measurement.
{"series": "Reactions of PtCl2(CO)2 in the gas: exchange at Pt–Cl", "what_changes": "the other molecule", "about": "These values are gathered from the members' own records, and the series may have further members that aren't given here. A pair of members is compared in the methods that have both. The methods disagree on it if two put it in opposite orders, each by more than any stated margin, and it's otherwise too close to tell if one is within that margin. Signs are counted likewise. A percentage is null where the mean size is within the margin. Agreement between methods doesn't show that they're right.", "quantities": [{"quantity": "the reaction's enthalpy at 298 K, in kJ/mol", "methods_and_checks": ["Single points in def2-TZVPD in PySCF, on ωB97X-D3(BJ) structures (or in a few cases ωB97X-V's) that the learned potential OrbMol-v2 proposed, with harmonic thermal terms. Each is one reaction of free molecules in the gas, which was listed by rule, and the pair may react faster in another way. Against measurements on small molecules, ωB97M-V missed three of our five marks. Its reaction enthalpies are off by 7 kJ/mol on average (8%) in 27 cases with no transition metal, which passed, and by 20 (24%) in 14 with one, which missed. Its 16 rates of abstraction are off threefold on average, which passed. Its 12 other rates are off twentyfold, and their changes between like cases by 106%, which missed. The worst are its only two of transition metals: Ti(NMe2)4 with NH3 is ten million times too slow, for no known reason, and Fe(CO)4 with H2, which changes spin, 20,000 times too fast. Its 20 activation energies are off by 7 kJ/mol (42%), which missed. In that order CCSD(T), which lacks that Ti case, is off by 6%, 16%, elevenfold, eightfold and 21%. Four more cases have no calculated rate. Nearly all the rates are of silanes and germanes, and none is of Mo, W, Ru, Rh or Ir, nor of an exchange between centres, a silylation, an addition to an oxo or a transfer of O."], "members": [{"member": "PtCl2(CO)2 + (CH3)2NNH2 → Pt(CH3N(CH3)NH)Cl(CO)2 + HCl", "ωB97M-V": 49.4, "PW6B95-D3(BJ)": 51.3, "PBE0-D3(BJ)": 48.4, "r²SCAN-D4": 42.5}, {"member": "PtCl2(CO)2 + (CH3)3CNH2 → Pt((CH3)3CNH)Cl(CO)2 + HCl", "ωB97M-V": 75.8, "PW6B95-D3(BJ)": 75.8, "PBE0-D3(BJ)": 75.3, "r²SCAN-D4": 70.5}, {"member": "PtCl2(CO)2 + Al(C2H5)3 → Pt(C2H5)Cl(CO)2 + Al(C2H5)2Cl", "note": "Its own record has doubts.", "ωB97M-V": -124.2, "PW6B95-D3(BJ)": -122.2, "PBE0-D3(BJ)": -120.6, "r²SCAN-D4": -122.0}, {"member": "PtCl2(CO)2 + Al(CH3)3 → Pt(CH3)Cl(CO)2 + Al(CH3)2Cl", "note": "Its own record has doubts.", "ωB97M-V": -110.1, "PW6B95-D3(BJ)": -107.1, "PBE0-D3(BJ)": -106.4, "r²SCAN-D4": -106.4}, {"member": "PtCl2(CO)2 + Al(N(CH3)2)3 → Pt(N(CH3)2)Cl(CO)2 + Al(N(CH3)2)2Cl", "note": "Its own record has doubts.", "ωB97M-V": 0.6, "PW6B95-D3(BJ)": 2.3, "PBE0-D3(BJ)": -0.4, "r²SCAN-D4": -3.4}, {"member": "PtCl2(CO)2 + AlH(CH3)2 → PtHCl(CO)2 + Al(CH3)2Cl", "ωB97M-V": -154.3, "PW6B95-D3(BJ)": -147.5, "PBE0-D3(BJ)": -147.4, "r²SCAN-D4": -145.9}, {"member": "PtCl2(CO)2 + AlH3 → PtHCl(CO)2 + AlH2Cl", "ωB97M-V": -144.9, "PW6B95-D3(BJ)": -138.5, "PBE0-D3(BJ)": -137.9, "r²SCAN-D4": -136.9}, {"member": "PtCl2(CO)2 + AlI3 → PtClI(CO)2 + AlClI2", "note": "Its own record has doubts.", "ωB97M-V": -49.0, "PW6B95-D3(BJ)": -47.5, "PBE0-D3(BJ)": -45.2, "r²SCAN-D4": -45.1}, {"member": "PtCl2(CO)2 + BH3 → PtHCl(CO)2 + BH2Cl", "note": "Its own record has doubts.", "ωB97M-V": -80.7, "PW6B95-D3(BJ)": -76.8, "PBE0-D3(BJ)": -77.6, "r²SCAN-D4": -72.9}, {"member": "PtCl2(CO)2 + CH3C(O)OH → Pt(CH3C(O)O)Cl(CO)2 + HCl", "note": "Its own record has doubts.", "ωB97M-V": 57.4, "PW6B95-D3(BJ)": 64.3, "PBE0-D3(BJ)": 68.7, "r²SCAN-D4": 66.8}, {"member": "PtCl2(CO)2 + CH3CH(CH3)OH → Pt(CH3CH(CH3)O)Cl(CO)2 + HCl", "ωB97M-V": 73.7, "PW6B95-D3(BJ)": 73.1, "PBE0-D3(BJ)": 75.3, "r²SCAN-D4": 64.9}, {"member": "PtCl2(CO)2 + CH3CH2OH → Pt(CH3CH2O)Cl(CO)2 + HCl", "ωB97M-V": 74.0, "PW6B95-D3(BJ)": 73.3, "PBE0-D3(BJ)": 75.3, "r²SCAN-D4": 64.6}, {"member": "PtCl2(CO)2 + CH3OH → Pt(CH3O)Cl(CO)2 + HCl", "note": "Its own record has doubts.", "ωB97M-V": 74.9, "PW6B95-D3(BJ)": 74.3, "PBE0-D3(BJ)": 75.9, "r²SCAN-D4": 64.2}, {"member": "PtCl2(CO)2 + CH3SH → Pt(CH3S)Cl(CO)2 + HCl", "ωB97M-V": -1.4, "PW6B95-D3(BJ)": -4.3, "PBE0-D3(BJ)": -6.4, "r²SCAN-D4": -5.7}, {"member": "PtCl2(CO)2 + Ga(CH3)3 → Pt(CH3)Cl(CO)2 + Ga(CH3)2Cl", "note": "Its own record has doubts.", "ωB97M-V": -87.6, "PW6B95-D3(BJ)": -86.4, "PBE0-D3(BJ)": -85.5, "r²SCAN-D4": -85.0}, {"member": "PtCl2(CO)2 + GeH4 → PtHCl(CO)2 + GeH3Cl", "ωB97M-V": -47.3, "PW6B95-D3(BJ)": -41.6, "PBE0-D3(BJ)": -41.1, "r²SCAN-D4": -34.9}, {"member": "PtCl2(CO)2 + H2O2 → Pt(OOH)Cl(CO)2 + HCl", "ωB97M-V": 60.7, "PW6B95-D3(BJ)": 61.3, "PBE0-D3(BJ)": 63.1, "r²SCAN-D4": 46.1}, {"member": "PtCl2(CO)2 + HBr → PtBrCl(CO)2 + HCl", "ωB97M-V": -20.7, "PW6B95-D3(BJ)": -21.6, "PBE0-D3(BJ)": -21.7, "r²SCAN-D4": -18.6}, {"member": "PtCl2(CO)2 + HCOOH → Pt(HCOO)Cl(CO)2 + HCl", "ωB97M-V": 31.7, "PW6B95-D3(BJ)": 32.8, "PBE0-D3(BJ)": 30.2, "r²SCAN-D4": 19.3}, {"member": "PtCl2(CO)2 + HI → PtClI(CO)2 + HCl", "ωB97M-V": -37.0, "PW6B95-D3(BJ)": -39.6, "PBE0-D3(BJ)": -39.6, "r²SCAN-D4": -33.3}, {"member": "PtCl2(CO)2 + HN(CH3)2 → Pt(N(CH3)2)Cl(CO)2 + HCl", "ωB97M-V": 81.2, "PW6B95-D3(BJ)": 84.3, "PBE0-D3(BJ)": 83.3, "r²SCAN-D4": 79.2}, {"member": "PtCl2(CO)2 + In(CH3)3 → Pt(CH3)Cl(CO)2 + In(CH3)2Cl", "note": "Its own record has doubts.", "ωB97M-V": -99.2, "PW6B95-D3(BJ)": -98.9, "PBE0-D3(BJ)": -98.0, "r²SCAN-D4": -99.2}, {"member": "PtCl2(CO)2 + N2H4 → Pt(NH2NH)Cl(CO)2 + HCl", "ωB97M-V": 54.9, "PW6B95-D3(BJ)": 56.5, "PBE0-D3(BJ)": 53.9, "r²SCAN-D4": 47.1}, {"member": "PtCl2(CO)2 + PH3 → Pt(PH2)Cl(CO)2 + HCl", "ωB97M-V": -8.2, "PW6B95-D3(BJ)": -6.4, "PBE0-D3(BJ)": -9.3, "r²SCAN-D4": -2.4}, {"member": "PtCl2(CO)2 + Si2Cl6 → Pt(SiCl3)Cl(CO)2 + SiCl4", "ωB97M-V": -134.4, "PW6B95-D3(BJ)": -118.9, "PBE0-D3(BJ)": -113.1, "r²SCAN-D4": -109.4}, {"member": "PtCl2(CO)2 + Si2H6 → Pt(SiH3)Cl(CO)2 + SiH3Cl", "note": "Its own record has doubts.", "ωB97M-V": -121.3, "PW6B95-D3(BJ)": -109.1, "PBE0-D3(BJ)": -101.5, "r²SCAN-D4": -97.9}, {"member": "PtCl2(CO)2 + Si2H6 → PtHCl(CO)2 + SiH3SiH2Cl", "note": "Its own record has doubts.", "ωB97M-V": -67.6, "PW6B95-D3(BJ)": -60.4, "PBE0-D3(BJ)": -60.5, "r²SCAN-D4": -55.4}, {"member": "PtCl2(CO)2 + SiF4 → PtClF(CO)2 + SiClF3", "note": "Its own record has doubts.", "ωB97M-V": 119.4, "PW6B95-D3(BJ)": 120.1, "PBE0-D3(BJ)": 118.4, "r²SCAN-D4": 111.4}, {"member": "PtCl2(CO)2 + SiH(CH3)3 → PtHCl(CO)2 + SiCl(CH3)3", "note": "Its own record has doubts.", "ωB97M-V": -97.7, "PW6B95-D3(BJ)": -88.6, "PBE0-D3(BJ)": -89.9, "r²SCAN-D4": -86.0}, {"member": "PtCl2(CO)2 + SiH2Cl2 → Pt(SiHCl2)Cl(CO)2 + HCl", "note": "Its own record has doubts.", "ωB97M-V": -37.8, "PW6B95-D3(BJ)": -31.0, "PBE0-D3(BJ)": -31.5, "r²SCAN-D4": -19.1}, {"member": "PtCl2(CO)2 + SiH2Cl2 → PtHCl(CO)2 + SiHCl3", "ωB97M-V": -76.6, "PW6B95-D3(BJ)": -68.6, "PBE0-D3(BJ)": -69.2, "r²SCAN-D4": -66.0}, {"member": "PtCl2(CO)2 + SiH2I2 → PtClI(CO)2 + SiH2ClI", "ωB97M-V": -52.5, "PW6B95-D3(BJ)": -51.5, "PBE0-D3(BJ)": -48.8, "r²SCAN-D4": -47.4}, {"member": "PtCl2(CO)2 + SiH3N(CH3)2 → Pt(N(CH3)2)Cl(CO)2 + SiH3Cl", "note": "Its own record has doubts.", "ωB97M-V": 41.7, "PW6B95-D3(BJ)": 42.1, "PBE0-D3(BJ)": 41.2, "r²SCAN-D4": 36.8}, {"member": "PtCl2(CO)2 + SiH4 → Pt(SiH3)Cl(CO)2 + HCl", "ωB97M-V": -28.4, "PW6B95-D3(BJ)": -22.1, "PBE0-D3(BJ)": -23.6, "r²SCAN-D4": -12.3}, {"member": "PtCl2(CO)2 + SiHCl3 → Pt(SiCl3)Cl(CO)2 + HCl", "note": "Its own record has doubts.", "ωB97M-V": -39.3, "PW6B95-D3(BJ)": -31.9, "PBE0-D3(BJ)": -34.1, "r²SCAN-D4": -20.1}, {"member": "PtCl2(CO)2 + Zn(C2H5)2 → Pt(C2H5)Cl(CO)2 + Zn(C2H5)Cl", "note": "Its own record has doubts.", "ωB97M-V": -111.7, "PW6B95-D3(BJ)": -110.0, "PBE0-D3(BJ)": -108.9, "r²SCAN-D4": -107.3}], "agreement": {"margin": 4.0, "all methods": {"on_each_member's_sign": {"agree": 33, "disagree": 0, "too_close_to_tell": 3}, "on_each_pair's_order": {"agree": 594, "disagree": 4, "too_close_to_tell": 32}}, "PW6B95-D3(BJ) against ωB97M-V": {"on_each_member's_sign": {"agree": 34, "disagree": 0, "too_close_to_tell": 2}, "on_each_pair's_order": {"agree": 606, "disagree": 0, "too_close_to_tell": 24}, "mean_difference": 3.26, "mean_absolute_difference_as_percent_of_the_mean_size": 5.3, "mean_absolute_difference_in_changes_between_members_as_percent_of_their_mean_size": 5.0}, "PBE0-D3(BJ) against ωB97M-V": {"on_each_member's_sign": {"agree": 34, "disagree": 0, "too_close_to_tell": 2}, "on_each_pair's_order": {"agree": 606, "disagree": 3, "too_close_to_tell": 21}, "mean_difference": 3.54, "mean_absolute_difference_as_percent_of_the_mean_size": 6.3, "mean_absolute_difference_in_changes_between_members_as_percent_of_their_mean_size": 6.3}, "r²SCAN-D4 against ωB97M-V": {"on_each_member's_sign": {"agree": 33, "disagree": 0, "too_close_to_tell": 3}, "on_each_pair's_order": {"agree": 594, "disagree": 4, "too_close_to_tell": 32}, "mean_difference": 3.26, "mean_absolute_difference_as_percent_of_the_mean_size": 12.5, "mean_absolute_difference_in_changes_between_members_as_percent_of_their_mean_size": 13.1}}}, {"quantity": "the enthalpy of the fastest path's highest saddle over the free reactants at 298 K, in kJ/mol", "methods_and_checks": ["Single points in def2-TZVPD in PySCF, on ωB97X-D3(BJ) structures (or in a few cases ωB97X-V's) that the learned potential OrbMol-v2 proposed, with harmonic thermal terms. Each is one reaction of free molecules in the gas, which was listed by rule, and the pair may react faster in another way. Against measurements on small molecules, ωB97M-V missed three of our five marks. Its reaction enthalpies are off by 7 kJ/mol on average (8%) in 27 cases with no transition metal, which passed, and by 20 (24%) in 14 with one, which missed. Its 16 rates of abstraction are off threefold on average, which passed. Its 12 other rates are off twentyfold, and their changes between like cases by 106%, which missed. The worst are its only two of transition metals: Ti(NMe2)4 with NH3 is ten million times too slow, for no known reason, and Fe(CO)4 with H2, which changes spin, 20,000 times too fast. Its 20 activation energies are off by 7 kJ/mol (42%), which missed. In that order CCSD(T), which lacks that Ti case, is off by 6%, 16%, elevenfold, eightfold and 21%. Four more cases have no calculated rate. Nearly all the rates are of silanes and germanes, and none is of Mo, W, Ru, Rh or Ir, nor of an exchange between centres, a silylation, an addition to an oxo or a transfer of O."], "members": [{"member": "PtCl2(CO)2 + (CH3)2NNH2 → Pt(CH3N(CH3)NH)Cl(CO)2 + HCl", "ωB97M-V": 141.6, "PW6B95-D3(BJ)": 136.5, "PBE0-D3(BJ)": 128.0, "r²SCAN-D4": 109.1}, {"member": "PtCl2(CO)2 + Al(C2H5)3 → Pt(C2H5)Cl(CO)2 + Al(C2H5)2Cl", "note": "Its own record has doubts.", "ωB97M-V": -10.8, "PW6B95-D3(BJ)": -13.8, "PBE0-D3(BJ)": -14.1, "r²SCAN-D4": -14.7}, {"member": "PtCl2(CO)2 + Al(CH3)3 → Pt(CH3)Cl(CO)2 + Al(CH3)2Cl", "note": "Its own record has doubts.", "ωB97M-V": -4.5, "PW6B95-D3(BJ)": -6.1, "PBE0-D3(BJ)": -8.3, "r²SCAN-D4": -9.2}, {"member": "PtCl2(CO)2 + AlI3 → PtClI(CO)2 + AlClI2", "note": "Its own record has doubts.", "ωB97M-V": -68.9, "PW6B95-D3(BJ)": -69.8, "PBE0-D3(BJ)": -70.5, "r²SCAN-D4": -59.2}, {"member": "PtCl2(CO)2 + BH3 → PtHCl(CO)2 + BH2Cl", "note": "Its own record has doubts.", "ωB97M-V": -14.9, "PW6B95-D3(BJ)": -21.2, "PBE0-D3(BJ)": -29.5, "r²SCAN-D4": -28.2}, {"member": "PtCl2(CO)2 + CH3C(O)OH → Pt(CH3C(O)O)Cl(CO)2 + HCl", "note": "Its own record has doubts.", "ωB97M-V": 28.1, "PBE0-D3(BJ)": 27.4, "r²SCAN-D4": 18.2}, {"member": "PtCl2(CO)2 + CH3CH(CH3)OH → Pt(CH3CH(CH3)O)Cl(CO)2 + HCl", "ωB97M-V": 79.2, "PW6B95-D3(BJ)": 88.1, "PBE0-D3(BJ)": 90.3, "r²SCAN-D4": 90.3}, {"member": "PtCl2(CO)2 + CH3CH2OH → Pt(CH3CH2O)Cl(CO)2 + HCl", "ωB97M-V": 82.4, "PW6B95-D3(BJ)": 91.0, "PBE0-D3(BJ)": 93.4, "r²SCAN-D4": 93.1}, {"member": "PtCl2(CO)2 + CH3OH → Pt(CH3O)Cl(CO)2 + HCl", "note": "Its own record has doubts.", "ωB97M-V": 87.4, "PW6B95-D3(BJ)": 96.3, "PBE0-D3(BJ)": 98.8, "r²SCAN-D4": 98.1}, {"member": "PtCl2(CO)2 + Ga(CH3)3 → Pt(CH3)Cl(CO)2 + Ga(CH3)2Cl", "note": "Its own record has doubts.", "ωB97M-V": 29.4, "PBE0-D3(BJ)": 27.9, "r²SCAN-D4": 24.0}, {"member": "PtCl2(CO)2 + GeH4 → PtHCl(CO)2 + GeH3Cl", "ωB97M-V": 97.1, "PW6B95-D3(BJ)": 103.8, "PBE0-D3(BJ)": 95.9, "r²SCAN-D4": 98.2}, {"member": "PtCl2(CO)2 + H2O2 → Pt(OOH)Cl(CO)2 + HCl", "ωB97M-V": 63.5, "PW6B95-D3(BJ)": 67.7, "PBE0-D3(BJ)": 66.2, "r²SCAN-D4": 53.4}, {"member": "PtCl2(CO)2 + HBr → PtBrCl(CO)2 + HCl", "ωB97M-V": 60.3, "PW6B95-D3(BJ)": 55.7, "PBE0-D3(BJ)": 44.3, "r²SCAN-D4": 39.0}, {"member": "PtCl2(CO)2 + HCOOH → Pt(HCOO)Cl(CO)2 + HCl", "ωB97M-V": 35.0, "PW6B95-D3(BJ)": 42.7, "PBE0-D3(BJ)": 34.1, "r²SCAN-D4": 25.1}, {"member": "PtCl2(CO)2 + HI → PtClI(CO)2 + HCl", "ωB97M-V": 57.2, "PW6B95-D3(BJ)": 48.8, "PBE0-D3(BJ)": 36.8, "r²SCAN-D4": 34.8}, {"member": "PtCl2(CO)2 + In(CH3)3 → Pt(CH3)Cl(CO)2 + In(CH3)2Cl", "note": "Its own record has doubts.", "ωB97M-V": 22.5, "PBE0-D3(BJ)": 23.9, "r²SCAN-D4": 19.3}, {"member": "PtCl2(CO)2 + Si2Cl6 → Pt(SiCl3)Cl(CO)2 + SiCl4", "ωB97M-V": 182.8, "PW6B95-D3(BJ)": 169.5, "PBE0-D3(BJ)": 179.6, "r²SCAN-D4": 189.9}, {"member": "PtCl2(CO)2 + Si2H6 → Pt(SiH3)Cl(CO)2 + SiH3Cl", "note": "Its own record has doubts.", "ωB97M-V": 106.0, "PW6B95-D3(BJ)": 104.9, "PBE0-D3(BJ)": 103.8, "r²SCAN-D4": 109.2}, {"member": "PtCl2(CO)2 + SiF4 → PtClF(CO)2 + SiClF3", "note": "Its own record has doubts.", "ωB97M-V": 125.3, "PBE0-D3(BJ)": 132.6, "r²SCAN-D4": 124.0}, {"member": "PtCl2(CO)2 + SiH(CH3)3 → PtHCl(CO)2 + SiCl(CH3)3", "note": "Its own record has doubts.", "ωB97M-V": 82.0, "PBE0-D3(BJ)": 82.8, "r²SCAN-D4": 88.6}, {"member": "PtCl2(CO)2 + SiH2Cl2 → Pt(SiHCl2)Cl(CO)2 + HCl", "note": "Its own record has doubts.", "ωB97M-V": 114.9, "PW6B95-D3(BJ)": 117.9, "PBE0-D3(BJ)": 108.5, "r²SCAN-D4": 109.8}, {"member": "PtCl2(CO)2 + SiH2Cl2 → PtHCl(CO)2 + SiHCl3", "ωB97M-V": 103.5, "PW6B95-D3(BJ)": 99.5, "PBE0-D3(BJ)": 93.5, "r²SCAN-D4": 97.1}, {"member": "PtCl2(CO)2 + SiH2I2 → PtClI(CO)2 + SiH2ClI", "ωB97M-V": 71.6, "PW6B95-D3(BJ)": 65.8, "PBE0-D3(BJ)": 62.8, "r²SCAN-D4": 71.0}, {"member": "PtCl2(CO)2 + SiH3N(CH3)2 → Pt(N(CH3)2)Cl(CO)2 + SiH3Cl", "note": "Its own record has doubts.", "ωB97M-V": 43.2, "PW6B95-D3(BJ)": 44.9, "PBE0-D3(BJ)": 43.5, "r²SCAN-D4": 44.0}, {"member": "PtCl2(CO)2 + SiH4 → Pt(SiH3)Cl(CO)2 + HCl", "ωB97M-V": 105.0, "PW6B95-D3(BJ)": 108.0, "PBE0-D3(BJ)": 97.8, "r²SCAN-D4": 98.5}, {"member": "PtCl2(CO)2 + SiHCl3 → Pt(SiCl3)Cl(CO)2 + HCl", "note": "Its own record has doubts.", "ωB97M-V": 121.6, "PW6B95-D3(BJ)": 124.6, "PBE0-D3(BJ)": 114.8, "r²SCAN-D4": 116.8}, {"member": "PtCl2(CO)2 + Zn(C2H5)2 → Pt(C2H5)Cl(CO)2 + Zn(C2H5)Cl", "note": "Its own record has doubts.", "ωB97M-V": 20.7, "PW6B95-D3(BJ)": 16.6, "PBE0-D3(BJ)": 17.5, "r²SCAN-D4": 10.1}], "agreement": {"margin": 4.0, "all methods": {"on_each_member's_sign": {"agree": 27, "disagree": 0}, "on_each_pair's_order": {"agree": 318, "disagree": 6, "too_close_to_tell": 27}}, "PBE0-D3(BJ) against ωB97M-V": {"on_each_member's_sign": {"agree": 27, "disagree": 0}, "on_each_pair's_order": {"agree": 325, "disagree": 3, "too_close_to_tell": 23}, "mean_difference": -2.94, "mean_absolute_difference_as_percent_of_the_mean_size": 8.7, "mean_absolute_difference_in_changes_between_members_as_percent_of_their_mean_size": 14.3}, "r²SCAN-D4 against ωB97M-V": {"on_each_member's_sign": {"agree": 27, "disagree": 0}, "on_each_pair's_order": {"agree": 325, "disagree": 4, "too_close_to_tell": 22}, "mean_difference": -4.11, "mean_absolute_difference_as_percent_of_the_mean_size": 11.9, "mean_absolute_difference_in_changes_between_members_as_percent_of_their_mean_size": 18.8}, "PW6B95-D3(BJ) against ωB97M-V": {"on_each_member's_sign": {"agree": 22, "disagree": 0}, "on_each_pair's_order": {"agree": 219, "disagree": 1, "too_close_to_tell": 11}, "mean_difference": -0.114, "mean_absolute_difference_as_percent_of_the_mean_size": 6.8, "mean_absolute_difference_in_changes_between_members_as_percent_of_their_mean_size": 10.9}}}]}